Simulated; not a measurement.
{"material": "R-3m PtCoO₂(01-12) on P-4m2 InGaP₂(100) [zincblende (110)]", "family": "metals on semiconductors and insulators", "design": {"substrate": "InGaP2", "film": "PtCoO2", "fit": 1}, "method": "One abrupt interface between two stoichiometric slabs in vacuum, at 0 K, with the film strained to the substrate. Indices are on the axes of each space group's standard setting. Each crystal was relaxed beforehand in r²SCAN+rVV10 in VASP. The learned potential PET-MAD ranked its faces and endings, and with D3 chose the arrangement, and but for magnetic metals and some other magnets set the film's thinning and inner displacements and each slab's far face, which DFT holds as they are. r²SCAN+rVV10 in our DFT code (PAW, 480 eV, dipole correction) relaxed up to 6 Å on each side of the interface, and the same atoms of each slab alone, for up to three pairs of endings. The values are those of the pair with the highest work of separation less the cost of its two cuts, which is the potential's less what the bare slabs gain in DFT. Band edges are those of the unstrained bulk crystals in HSE06, plus any spin–orbit shift from r²SCAN in VASP, lined up by the atoms' potentials in each slab's middle, and followed to the interface along any field there.", "check_against_measurements": {"summary": "The barriers were compared with published measurements on 249 pairs, whatever face was measured and with a pair's two barriers related by its measured gap, and were 0.45 eV off for electrons and 0.53 for holes (root mean square), with the largest misses on wide gaps. Their differences between two substrates under one metal beat predicting none, though for electrons only narrowly without the gaps of over 5 eV, but those between two metals on one substrate didn't: they were 0.44 eV off against 0.38, though 70% of those measured at 0.2 eV or more had the right sign. The works were compared with those of 62 pairs, mostly from liquid drops on ceramics or glass and then raised by 28% (the median by which the solid metals' calculated surface energies exceed their liquids' measured surface tensions), and were 0.76 J/m² too high on average, most of all on nitrides, SiC and diamond, and their differences were worse than predicting none (1.04 against 0.54 J/m²). The dipole is unchecked. Where two metals' barriers were calculated to differ by 0.65 eV or more, the measured difference was typically a third of that, so a ranking of metals is the calculation's, and may not hold in real contacts. The 25 electron barriers that were calculated at 0.6 eV or less, with 1.5 eV or more for holes, were 0.5 eV too low on average. About a fifth of the library was added after this comparison: most of its magnets, ordered alloys and semimetals, every crystal of over 24 atoms, and those with Pr, Nd or a noble gas. Eleven electron barriers with those metals, seven of them Cr's, were then 0.77 eV off, or 0.43 without Cr on BN, which was 2.2 eV too low. Three more were stopped unfinished.", "properties": {"electron barrier": {"bar": "missed, with an error in a change of substrate of 0.63 eV, against a bar of 0.40 and 1.31 for predicting no change", "least_change_taken_as_resolved": "0.65 eV"}, "hole barrier": {"bar": "missed, with an error in a change of substrate of 0.80 eV, against a bar of 0.40 and 1.71 for predicting no change", "least_change_taken_as_resolved": "0.8 eV"}}, "failed": {"a barrier's change between two metals on one substrate": "an error of 0.44 eV, against a bar of 0.40 and 0.38 for predicting no change", "work of separation": "an error in a change of 1.04 J/m², against a bar of 0.45 and 0.54 for predicting no change"}}, "warnings": ["Under this face, InGaP₂'s ordered cell has planes with unlike shares of In and Ga, where a random alloy's are alike. So its bare levels and the values belong to this ordering and ending, and needn't be the alloy's.", "InGaP₂ is a small ordered cell, which stands for a crystal whose mixed atoms are usually disordered. Its gap and band edges may differ from a random one's by a few tenths of an eV.", "Nothing tests how far the two crystals would react in time, or whether this interface could be grown. Other faces, endings or oxygen contents can give very different values."], "caution": "Some of these results are doubtful; see the notes after them.", "substrate": {"formula": "InGaP2", "space_group": "P-4m2", "lattice_lengths_A": [3.985, 3.985, 5.709], "face": "(100)", "cells_in_the_ending": 1, "outer_planes_before_relaxing": "GaP, InP at 2.0 Å", "on_the_relaxed_bare_face": "each element's outermost atom lies at a depth of 0.0 Å for P, 0.7 Å for Ga and 2.1 Å for In", "hse06_gap_eV": 1.78, "r2scan_rvv10_gap_without_spin_orbit_coupling_eV": 1.39, "spin_orbit_coupling_included": true, "bare_ionisation_energy_eV": 5.76, "bare_electron_affinity_eV": 3.98}, "film": {"formula": "PtCoO2", "space_group": "R-3m", "lattice_lengths_A": [2.815, 2.815, 17.819], "face": "(01-12)", "cells_in_the_ending": 1, "outer_planes_before_relaxing": "O, PtCo at 0.5 Å, O at 1.1 Å, O at 2.4 Å", "on_the_relaxed_bare_face": "each element's outermost atom lies at a depth of 0.0 Å for O, 0.6 Å for Co and 0.6 Å for Pt", "note": "The lattice lengths are the unstrained crystal's, and the bare levels the strained film's.", "bare_work_function_eV": 5.18}, "fit": "4 cells of PtCoO₂(01-12) on 3 of InGaP₂(100), with [2-1-10] along [001], in 68.2 Å² and 152 atoms; the film is strained by +1.4% and −2.9% in the plane and +1.1% along its normal", "values": {"electron_barrier_eV": 0.85, "hole_barrier_eV": 0.93, "work_of_separation_J_per_m2": 1.22, "shortest_distance_across_A": 1.72, "interface_dipole_eV": 0.34}, "standard_errors": {}, "definitions": {"electron_barrier_eV": "The substrate's conduction edge less the Fermi level.", "hole_barrier_eV": "The Fermi level less the substrate's valence edge.", "work_of_separation_J_per_m2": "The energy to part the interface into two relaxed slabs, with the film still strained.", "shortest_distance_across_A": "The shortest distance between an atom of the substrate and one of the film.", "interface_dipole_eV": "How far joining raises the film's levels against the substrate's, from where a common vacuum level puts them."}, "search": ["the learned potential PET-MAD, with D3's dispersion, relaxed 32 placings of 2 pairs of endings, and has a work of separation of 1.27 J/m² for this one", "InGaP₂ ends, before relaxing and in one cell of its face, in GaP, InP at 2.0 Å", "PtCoO₂ ends, before relaxing and in one cell of its face, in O, PtCo at 0.5 Å, O at 1.1 Å, O at 2.4 Å", "InGaP₂'s indices are on its ordered cell's axes, and its (100) is the (110) face of its parent zincblende"], "other_endings": ["in the same DFT with InGaP₂ ending in InP, GaP at 2.0 Å, which ranks 0.15 J/m² behind: electron barrier 0.74 eV, hole barrier 1.04 eV, dipole +0.80 eV and work of separation 1.07 J/m², with a bare ionisation energy of 5.42 eV for InGaP₂ and O–P nearest across (its joined cell's furthest atom, of In, moved 0.77 Å)"], "bonding": "shortest distance across 1.72 Å (O–P, the film's atom first); contacts within 1.17 times their covalent radii and 0.7 Å of both atoms' shortest: O–P 1.5 per nm² at 1.72 Å, O–Ga 1.5 per nm² at 1.98 Å, Co–P 1.5 per nm² at 2.26 Å, Pt–P 1.5 per nm² at 2.33 Å, Co–Ga 1.5 per nm² at 2.37 Å, Pt–Ga 1.5 per nm² at 2.46 Å", "structure": {"cell_A": [[0.0, 5.709, 0.0], [-11.954, 0.0, 0.0], [0.0, 0.0, 48.0]], "symbols": "In P Ga P In P Ga P In P Ga P In P Ga P In P Ga P In P Ga P In P Ga P In P Ga P In P Ga P In P Ga P In P Ga P In P Ga P In P Ga P In P Ga P In P Ga P In P Ga P In P Ga P In P Ga P O Co Pt O O Co Pt O O Co Pt O O Co Pt O O Co Pt O O Co Pt O O Co Pt O O Co Pt O O Co Pt O O Co Pt O O Co Pt O O Co Pt O O Co Pt O O Co Pt O O Co Pt O O Co Pt O O Co Pt O O Co Pt O O Co Pt O O Co Pt O", "substrate_atoms": 72, "positions_from_the_learned_potential_A": [[-7.98, 5.31, 7.44], [-5.98, 3.95, 6.87], [-5.98, 2.84, 8.98], [-7.97, 1.53, 9.01], [-7.97, 5.7, 11.04], [-5.98, 4.13, 11.01], [-5.98, 2.85, 13.01], [-7.97, 1.55, 13.01], [-7.97, 0.0, 15.01], [-5.98, 4.16, 15.01], [-5.98, 2.85, 17.0], [-7.97, 1.55, 17.0], [-7.97, 0.0, 18.99], [-5.98, 4.16, 18.99], [-5.98, 2.85, 20.98], [-7.97, 1.55, 20.98], [-7.97, 0.0, 22.98], [-5.98, 4.16, 22.98], [-5.99, 2.83, 24.93], [-7.98, 1.55, 24.98], [-7.95, 0.04, 27.01], [-6.02, 4.13, 26.92], [-6.0, 2.69, 28.75], [-8.01, 1.59, 29.0], [-3.99, 5.31, 7.44], [-2.0, 3.95, 6.87], [-1.99, 2.84, 8.98], [-3.98, 1.53, 9.01], [-3.98, 5.7, 11.04], [-1.99, 4.13, 11.01], [-1.99, 2.85, 13.01], [-3.98, 1.55, 13.01], [-3.98, 0.0, 15.01], [-1.99, 4.16, 15.01], [-1.99, 2.85, 17.0], [-3.98, 1.55, 17.0], [-3.98, 0.0, 18.99], [-1.99, 4.16, 18.99], [-1.99, 2.85, 20.98], [-3.98, 1.55, 20.98], [-3.98, 0.0, 22.98], [-1.99, 4.16, 22.98], [-1.96, 2.82, 24.93], [-3.99, 1.55, 25.0], [-3.98, 5.56, 26.88], [-1.96, 4.16, 26.88], [-2.03, 2.91, 28.86], [-3.97, 1.48, 28.79], [-0.01, 5.31, 7.44], [-9.97, 3.95, 6.87], [-9.96, 2.84, 8.98], [-11.95, 1.53, 9.01], [-11.95, 5.7, 11.04], [-9.96, 4.13, 11.01], [-9.96, 2.85, 13.01], [0.0, 1.55, 13.01], [0.0, 0.0, 15.01], [-9.96, 4.16, 15.01], [-9.96, 2.85, 17.0], [0.0, 1.55, 17.0], [0.0, 0.0, 18.99], [-9.96, 4.16, 18.99], [-9.96, 2.85, 20.98], [0.0, 1.55, 20.98], [0.0, 0.0, 22.98], [-9.96, 4.16, 22.98], [-9.98, 2.85, 24.93], [-11.95, 1.52, 25.0], [-0.01, 0.04, 27.09], [-9.95, 4.28, 26.82], [-9.96, 2.88, 28.66], [-0.03, 1.76, 28.95], [-2.57, 3.69, 41.13], [-1.54, 2.26, 40.57], [-4.42, 3.7, 40.52], [-0.37, 3.69, 40.06], [-1.99, 2.27, 38.77], [-0.9, 3.69, 38.24], [-3.89, 2.27, 38.19], [-11.76, 2.27, 37.67], [-1.44, 3.7, 36.42], [-0.35, 2.27, 35.87], [-3.34, 3.7, 35.87], [-11.21, 3.69, 35.3], [-0.89, 2.24, 34.07], [-11.76, 3.64, 33.49], [-2.79, 2.28, 33.54], [-4.67, 2.31, 32.96], [-0.36, 3.58, 31.66], [-5.22, 2.43, 31.07], [-2.28, 3.74, 31.14], [-4.16, 3.84, 30.52], [-8.55, 3.69, 41.13], [-7.52, 2.26, 40.57], [-10.4, 3.7, 40.52], [-6.35, 3.69, 40.06], [-7.97, 2.27, 38.77], [-6.88, 3.69, 38.24], [-9.87, 2.27, 38.19], [-5.79, 2.27, 37.67], [-7.42, 3.7, 36.42], [-6.32, 2.27, 35.87], [-9.31, 3.7, 35.87], [-5.23, 3.7, 35.31], [-6.86, 2.3, 34.07], [-5.76, 3.74, 33.5], [-8.77, 2.26, 33.54], [-10.65, 2.23, 32.95], [-6.3, 3.79, 31.7], [-11.21, 2.1, 31.08], [-8.21, 3.7, 31.19], [-10.1, 3.59, 30.48], [-2.57, 0.84, 41.13], [-1.54, 5.12, 40.57], [-4.42, 0.84, 40.52], [-0.37, 0.84, 40.06], [-1.99, 5.12, 38.77], [-0.9, 0.84, 38.24], [-3.89, 5.12, 38.19], [-11.76, 5.12, 37.67], [-1.44, 0.84, 36.42], [-0.35, 5.12, 35.87], [-3.34, 0.84, 35.87], [-11.2, 0.84, 35.32], [-0.89, 5.09, 34.07], [-11.74, 0.8, 33.52], [-2.79, 5.13, 33.53], [-4.67, 5.18, 32.95], [-0.34, 0.73, 31.74], [-5.21, 5.21, 31.11], [-2.21, 0.83, 31.2], [-4.1, 0.96, 30.41], [-8.55, 0.84, 41.13], [-7.52, 5.12, 40.57], [-10.4, 0.84, 40.52], [-6.35, 0.84, 40.06], [-7.97, 5.12, 38.77], [-6.88, 0.84, 38.24], [-9.87, 5.12, 38.19], [-5.79, 5.12, 37.67], [-7.42, 0.84, 36.42], [-6.32, 5.12, 35.87], [-9.31, 0.84, 35.87], [-5.23, 0.84, 35.3], [-6.87, 5.16, 34.06], [-5.77, 0.89, 33.48], [-8.76, 5.13, 33.5], [-10.66, 5.07, 32.95], [-6.3, 0.94, 31.65], [-11.19, 5.01, 31.15], [-8.23, 0.79, 31.15], [-10.12, 0.67, 30.61]], "relaxed_positions_A": [[-7.98, 5.31, 7.44], [-5.98, 3.95, 6.87], [-5.98, 2.84, 8.98], [-7.97, 1.53, 9.01], [-7.97, 5.7, 11.04], [-5.98, 4.13, 11.01], [-5.98, 2.85, 13.01], [-7.97, 1.55, 13.01], [-7.97, 0.0, 15.01], [-5.98, 4.16, 15.01], [-5.98, 2.85, 17.0], [-7.97, 1.55, 17.0], [-7.97, 0.0, 18.99], [-5.98, 4.16, 18.99], [-5.98, 2.85, 20.98], [-7.97, 1.55, 20.98], [-7.97, 0.0, 22.98], [-5.98, 4.16, 22.98], [-5.99, 2.84, 24.94], [-7.97, 1.55, 24.98], [-7.93, 0.03, 27.0], [-6.01, 4.12, 26.93], [-6.01, 2.73, 28.81], [-8.02, 1.57, 28.99], [-3.99, 5.31, 7.44], [-2.0, 3.95, 6.87], [-1.99, 2.84, 8.98], [-3.98, 1.53, 9.01], [-3.98, 5.7, 11.04], [-1.99, 4.13, 11.01], [-1.99, 2.85, 13.01], [-3.98, 1.55, 13.01], [-3.98, 0.0, 15.01], [-1.99, 4.16, 15.01], [-1.99, 2.85, 17.0], [-3.98, 1.55, 17.0], [-3.98, 0.0, 18.99], [-1.99, 4.16, 18.99], [-1.99, 2.85, 20.98], [-3.98, 1.55, 20.98], [-3.98, 0.0, 22.98], [-1.99, 4.16, 22.98], [-1.96, 2.82, 24.93], [-3.99, 1.54, 25.0], [-3.96, 5.54, 26.89], [-1.94, 4.15, 26.88], [-2.05, 2.89, 28.86], [-3.98, 1.49, 28.76], [-0.01, 5.31, 7.44], [-9.97, 3.95, 6.87], [-9.96, 2.84, 8.98], [-11.95, 1.53, 9.01], [-11.95, 5.7, 11.04], [-9.96, 4.13, 11.01], [-9.96, 2.85, 13.01], [0.0, 1.55, 13.01], [0.0, 0.0, 15.01], [-9.96, 4.16, 15.01], [-9.96, 2.85, 17.0], [0.0, 1.55, 17.0], [0.0, 0.0, 18.99], [-9.96, 4.16, 18.99], [-9.96, 2.85, 20.98], [0.0, 1.55, 20.98], [0.0, 0.0, 22.98], [-9.96, 4.16, 22.98], [-9.98, 2.84, 24.93], [-11.95, 1.51, 25.01], [-0.01, 0.04, 27.11], [-9.94, 4.28, 26.81], [-9.94, 2.89, 28.63], [-0.01, 1.79, 28.95], [-2.59, 3.69, 41.15], [-1.56, 2.26, 40.59], [-4.44, 3.7, 40.54], [-0.39, 3.69, 40.08], [-2.01, 2.27, 38.8], [-0.92, 3.69, 38.26], [-3.91, 2.27, 38.22], [-11.78, 2.27, 37.69], [-1.46, 3.7, 36.44], [-0.37, 2.27, 35.89], [-3.36, 3.7, 35.89], [-11.22, 3.69, 35.33], [-0.89, 2.23, 34.08], [-11.76, 3.64, 33.5], [-2.8, 2.28, 33.58], [-4.66, 2.31, 32.99], [-0.35, 3.57, 31.67], [-5.25, 2.46, 31.04], [-2.28, 3.74, 31.16], [-4.15, 3.87, 30.52], [-8.57, 3.69, 41.15], [-7.54, 2.26, 40.59], [-10.42, 3.7, 40.54], [-6.37, 3.69, 40.08], [-7.99, 2.27, 38.8], [-6.9, 3.69, 38.26], [-9.89, 2.27, 38.22], [-5.81, 2.27, 37.69], [-7.44, 3.7, 36.44], [-6.34, 2.27, 35.89], [-9.33, 3.7, 35.89], [-5.25, 3.7, 35.34], [-6.87, 2.31, 34.08], [-5.76, 3.74, 33.52], [-8.78, 2.26, 33.56], [-10.65, 2.22, 32.96], [-6.3, 3.81, 31.73], [-11.21, 2.08, 31.06], [-8.2, 3.7, 31.21], [-10.09, 3.59, 30.48], [-2.59, 0.84, 41.15], [-1.56, 5.12, 40.59], [-4.44, 0.84, 40.54], [-0.39, 0.84, 40.08], [-2.01, 5.12, 38.8], [-0.92, 0.84, 38.26], [-3.91, 5.12, 38.22], [-11.78, 5.12, 37.69], [-1.46, 0.84, 36.44], [-0.37, 5.12, 35.89], [-3.36, 0.84, 35.89], [-11.22, 0.84, 35.34], [-0.9, 5.08, 34.08], [-11.75, 0.8, 33.52], [-2.8, 5.13, 33.53], [-4.68, 5.19, 32.95], [-0.34, 0.72, 31.74], [-5.22, 5.22, 31.11], [-2.22, 0.84, 31.19], [-4.11, 0.98, 30.4], [-8.57, 0.84, 41.15], [-7.54, 5.12, 40.59], [-10.42, 0.84, 40.54], [-6.37, 0.84, 40.08], [-7.99, 5.12, 38.8], [-6.9, 0.84, 38.26], [-9.89, 5.12, 38.22], [-5.81, 5.12, 37.69], [-7.44, 0.84, 36.44], [-6.34, 5.12, 35.89], [-9.33, 0.84, 35.89], [-5.25, 0.85, 35.33], [-6.88, 5.16, 34.07], [-5.77, 0.9, 33.5], [-8.77, 5.12, 33.51], [-10.66, 5.06, 32.95], [-6.3, 0.96, 31.67], [-11.18, 5.0, 31.15], [-8.24, 0.79, 31.17], [-10.12, 0.65, 30.6]], "largest_force_eV_per_A": 0.071}, "notes_on_the_results": {"known_limit": "Against measurements of liquid metals on crystals with a gap, this method's works of separation did worse than predicting no change. They are those of ideal, clean faces, and can be many times the measured ones, above all on diamond, SiC and nitrides. "}, "run_times": ["structure search with the learned potential PET-MAD and D3 (152 atoms): 251 s on 16 vCPUs (AMD EPYC).", "r²SCAN+rVV10 potentials and edges of a bulk crystal in our DFT code (4 atoms): 5 s on 16 vCPUs (AMD EPYC).", "HSE06 band edges of a bulk crystal in our DFT code (4 atoms): 8 s on 16 vCPUs (AMD EPYC).", "r²SCAN+rVV10 relaxation of a slab in our DFT code, 5 runs (72 to 152 atoms): 95 to 830 s each on 16 vCPUs (AMD EPYC).", "r²SCAN+rVV10 single point of a slab in our DFT code, 2 runs (152 atoms): 258 to 655 s each on 60 vCPUs (AMD EPYC, Intel Xeon).", "r²SCAN+rVV10 single point of a slab in our DFT code, 3 runs (72 to 80 atoms): 78 to 410 s each on 16 vCPUs (AMD EPYC, Intel Xeon)."]}